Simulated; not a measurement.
{"formula": "Cs4Cr2S5", "space_group": "P-1", "property": "a calculation that gave no result", "of": {"calculation": "a fit to the energies of spin orders", "settings": {"transition": "Néel"}}, "method": {"name": "a fit to the energies of spin orders, for the crystal as relaxed in r²SCAN+rVV10", "program": "The DFT code for the ground state"}, "notes": ["The remaining notes are on the crystal's structure and ground state.", "Without a U, the gap in r²SCAN+rVV10 of a compound with moments on an open d shell can be several times too narrow.", "r²SCAN+rVV10 can choose the wrong magnetic order, or give one to a crystal that really has none."], "caution": "The crystal's structure or ground state is in some doubt; see the notes after the results.", "structure": {"cell": {"a": 7.544, "b": 9.02, "c": 10.707, "alpha": 76.24, "beta": 86.82, "gamma": 79.93}, "sites": [["Cs", "2i", 0.0523, 0.117, 0.2472], ["Cs", "2i", 0.2265, 0.5755, 0.3695], ["Cs", "2i", 0.4054, 0.7888, 0.9928], ["Cs", "2i", 0.4198, 0.8204, 0.5936], ["Cr", "2i", 0.0939, 0.4163, 0.901], ["Cr", "2i", 0.2658, 0.2282, 0.7176], ["S", "2i", 0.0956, 0.1623, 0.8937], ["S", "2i", 0.1524, 0.1905, 0.5433], ["S", "2i", 0.1982, 0.4607, 0.0835], ["S", "2i", 0.2707, 0.479, 0.7184], ["S", "2i", 0.4605, 0.91, 0.2645]], "relaxed_in": "r²SCAN+rVV10", "starting_structure": "a guess, made by putting other elements into another crystal's structure, and relaxing or resizing it with learned potentials"}, "ground_state": {"method": "r²SCAN+rVV10", "program": "dft", "energy_above_hull_meV_per_atom": 5, "magnetic_order": "antiferromagnetic"}, "notes_on_the_results": {"notes": ["The calculation in r²SCAN+rVV10 gave no ordering temperature. The couplings were to be fitted to the energies of collinear orders. 14 runs were made, in cells of up to 44 atoms, of which 3 are left out, for moments that changed their sizes or directions. The k-meshes have 16 to 36 points. That leaves too few to fix the couplings, so there are no values. Spins that turn over or change size with their order don't follow a Heisenberg model.", "The remaining notes are on the crystal's structure and ground state.", "Against the structure on which the magnetic orders were first compared, the lowest one's relaxation strains the crystal by up to 1.1% and shifts atoms by up to 0.09 Å."]}, "run_times": {"this_calculation": ["r²SCAN+rVV10 single point, 14 runs (spin-polarised): from 20 s to 75 s (both of those: 44 atoms, 18 k-points) on 16 vCPUs, summing to 11 min."]}}